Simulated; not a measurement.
{"property": "migration barrier, by several methods", "host": "SnO2", "host_structure": "rutile", "defect": "vacancy of Sn", "charge": -4, "unpaired_electrons": 0, "definition": "One hop of an atom of Sn into the fully charged vacancy, over the second shortest distance between two sites of that element (in r²SCAN's perfect crystal, 3.73 Å), counted from the lower of its two ends. It had one elastic band, and no other path or form was sought, so it needn't be the barrier to long-range diffusion. That charge needn't be the stable one. This hop runs at 65° to the c axis, which lies along z.", "in_every_method": "The structures are r²SCAN's, in fixed supercells on the host's r²SCAN lattice, and the other methods' values are at those. A method shares the doubts of those that it builds on. There is no zero-point, thermal or spin–orbit term, and the two functionals have no added dispersion term. The supercells have no spin polarisation. A charged cell has a uniform background, and no correction, which would nearly cancel in a barrier.", "check_against_measurements": "The measured barriers were in cubic halides, LiH, MgO and SrTiO₃, and all but one were under 1 eV, so they say little of other oxides, nitrides or higher charges, whose errors may be several times as large.", "methods": [{"method": "r²SCAN", "program": "dft", "how": "Plane-wave PAW DFT at 520 eV, in 270 sites. The structures were relaxed with one mean-value k-point, and the value is from single points with 2×2×2 k-points.", "known_error": "It missed 18 measured barriers of vacancies in simple salts and oxides by 0.10 eV on average (at worst 0.34 too low).", "doubts": ["Some of these results are doubtful; see the notes after them."], "barrier_eV": 2.96, "energies_of_the_band's_images_as_relaxed_eV": [0.0, 1.07, 2.96, 1.89, 1.06, 0.63, 0.0], "notes_on_the_results": {"doubts": ["In 72 sites r²SCAN's value is 3.32 eV, so it may not be converged with the cell's size."]}}, {"method": "HSE06", "program": "dft", "how": "r²SCAN's value, plus the change from r²SCAN to HSE06 in self-consistent single points, in 72 sites at 520 eV with 2×2×2 k-points.", "known_error": "It missed 18 measured barriers of vacancies in simple salts and oxides by 0.12 eV on average (at worst 0.38 too low).", "doubts": ["Some of these results are doubtful; see the notes after them."], "barrier_eV": 3.07, "notes_on_the_results": {"doubts": ["r²SCAN's value in the smaller cell, where this and the later corrections are taken, differs from the larger cell's by 0.36 eV."]}}, {"method": "RPA+ on r²SCAN's orbitals", "program": "dft", "how": "r²SCAN's value, plus the change from r²SCAN to exact exchange with random-phase correlation and a local short-range correction, evaluated once on r²SCAN's orbitals. That is for the whole cell of 72 sites at 500 eV, without the cores' correlation, at the one k-point (½, ½, 0).", "known_error": "It missed 18 measured barriers of vacancies in simple salts and oxides by 0.09 eV on average (at worst 0.33 too low). Another k-point moved its change by up to 0.24 eV in a test with a small gap, and by 0.03 or less in four others.", "barrier_eV": 3.03, "each_run_with_its_scf": ["14.8 minutes on 32 vCPUs, with 19 GiB", "15.8 minutes on 32 vCPUs, with 19 GiB"]}, {"method": "RPA+ on HSE06's orbitals", "program": "dft", "how": "HSE06's value, plus the change from HSE06 to exact exchange with random-phase correlation and a local short-range correction, evaluated once on HSE06's orbitals. That is for the whole cell of 72 sites at 500 eV, without the cores' correlation, at the one k-point (½, ½, 0).", "known_error": "It missed 18 measured barriers of vacancies in simple salts and oxides by 0.09 eV on average (at worst 0.34 too low). Other k-points moved its change by up to 0.05 eV in five hops in Si and Ge.", "barrier_eV": 3.07, "each_run_with_its_scf": ["16.5 minutes on 32 vCPUs, with 27 GiB", "18.1 minutes on 32 vCPUs, with 27 GiB"]}, {"method": "CCSD(T) embedded in RPA+", "program": "dft", "how": "The value in RPA+ on HSE06's orbitals, plus the change when coupled cluster with singles, doubles and perturbative triples replaces it for 58 electrons on and around 1 Sn and 6 O, in the same cell and at the same k-point. It keeps about 8 to 11 virtual natural orbitals for each occupied one, with an MP2 correction for more. The rest of the crystal stays in RPA+.", "known_error": "It missed 18 measured barriers of vacancies in simple salts and oxides by 0.09 eV on average (at worst 0.34 too low). A larger region or more virtual orbitals moved it by up to 0.03 eV in five simple closed-shell hops.", "barrier_eV": 3.1, "each_run_with_its_scf_and_rpa": ["43.6 minutes on 32 vCPUs, with 40 GiB", "42.5 minutes on 32 vCPUs, with 39 GiB"]}], "warnings_in_those_runs": {"correlation_precision": "With these settings, the correlated method runs partly below double precision."}, "structures": {"about": "r²SCAN's places in the smaller cell, in Å, of the atoms near the change, at the minimum and then at the saddle, where like atoms are paired by nearness. A star marks CCSD(T)'s region.", "unit_cell_ang": [[0.0, 0.0, 3.2], [4.76, 0.0, 0.0], [0.0, 4.76, 0.0]], "supercell_ang": [[9.52, 0.0, 0.0], [0.0, 9.52, 0.0], [4.76, 4.76, 9.601]], "atoms": ["Sn* 0.00 0.00 0.00 → 1.19 0.45 0.69", "O* 1.36 1.37 -0.12 → 1.09 1.95 -0.38", "O* 0.85 -1.01 1.60 → 0.95 -1.12 1.79", "O* -1.01 0.85 1.61 → -0.76 0.89 1.62", "O* -1.47 -1.47 -0.02 → -1.54 -1.50 0.01", "O* 0.86 -1.02 -1.63 → 1.09 -0.77 -1.39", "O* -1.02 0.86 -1.63 → -1.12 0.85 -1.66", "O 3.86 0.85 1.60 → 3.47 0.66 1.44", "O 1.37 1.36 3.33 → 1.38 1.29 3.23", "Sn 0.00 0.00 3.21 → -0.10 -0.03 3.33", "O 3.27 -1.48 -0.01 → 3.30 -1.55 0.04", "Sn -0.02 -0.02 -3.20 → 0.01 0.02 -3.01"]}, "run_times": ["r²SCAN relaxation of the crystal, in the DFT code (6 atoms): 13 s on 16 vCPUs (AMD EPYC).", "r²SCAN relaxation, in the DFT code, 4 runs (71 to 269 atoms): 12 to 151 s each on 16 vCPUs (AMD EPYC).", "r²SCAN elastic band, in the DFT code, 2 runs (71 to 269 atoms): 74 to 397 s each on 32 vCPUs (AMD EPYC).", "r²SCAN single point, in the DFT code, 4 runs (71 to 269 atoms): 16 to 276 s each on 16 vCPUs (AMD EPYC).", "HSE06 single point, in the DFT code, 2 runs (71 atoms): 76 to 81 s each on 16 vCPUs (AMD EPYC).", "RPA+ single point on r²SCAN's orbitals, in the DFT code, 2 runs (71 atoms): 889 to 949 s each on 32 vCPUs (AMD EPYC).", "RPA+ single point on HSE06's orbitals, in the DFT code, 2 runs (71 atoms): 991 to 1,089 s each on 32 vCPUs (AMD EPYC).", "CCSD(T) within RPA+ single point on HSE06's orbitals, in the DFT code, 2 runs (71 atoms): 2,554 to 2,618 s each on 32 vCPUs (AMD EPYC)."]}